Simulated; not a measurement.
{"title": "Mg dissolved in Ti₃SiC₂", "series": ["Guests in Ti₃SiC₂, between the sites", "Guests in Ti₃SiC₂, on the Si site", "Guests in Ti₃SiC₂, on the Ti site", "Mg in conducting carbides, between the sites", "Mg in conducting carbides, on a metal's site", "Mg in conducting carbides, on a non-metal's site"], "method": "Plane-wave PAW DFT in our DFT code, in a neutral periodic cell of the ideal crystal, of fixed size, at 0 K, with no zero-point energy or spin–orbit coupling. The learned potential PET-OMat-S 1.0 proposed starting structures, and gives none of the values. r²SCAN relaxed them with quicker settings: a 2×2×2 k-mesh, a smearing of 0.2 eV, coarser grids, larger cores for a host's late metals, and plane waves that fade out around 390 eV. r²SCAN's energies are single points at those structures, on a 6×6×4 mesh (interpolated from a coarser one) with that cutoff at 390 eV and a search for lower electronic and magnetic states, and are extrapolated from a smearing of 0.1 eV to none. PBEsol, RPBE and optB86b-vdW gave single points on the coarse mesh, with spin only where r²SCAN has moments and with those structures stretched to each one's own lattice, and take r²SCAN's correction for the mesh.", "definitions": "A solution energy is that of putting one guest atom in the crystal, and is positive where that costs energy. The guest comes from hexagonal close-packed Mg. A removed host atom joins its own pure element (hexagonal close-packed Ti; diamond-cubic Si; diamond), so energies for different sites aren't for one equilibrium. A relaxation volume is by how much the defect would swell the crystal at a fixed shape (which the bulk modulus also assumes), from the cell's pressure. The strain energy is roughly what that swelling would take off the solution energy, and hasn't been taken off.", "known_errors": "These solution energies haven't been checked against measurements. In tests, a final mesh 1.6 times as dense moved 9 solution energies by 0.03 eV on average (0.9% of their size, and 0.06 eV at most). Cells of twice the size moved 15 solution energies by 0.05 eV on average (1.4% of their size, and 0.19 eV at most). VASP in our DFT code's place moved 9 solution energies by 0.01 eV on average (0.3% of their size, and 0.03 eV at most).", "doubts": ["Some of these results are doubtful; see the notes after them."], "host": {"name": "Ti₃SiC₂", "structure": "layered MAX phase", "space_group": "P6_3/mmc (194)", "r²SCAN lattice constants, Å": [3.067, 3.067, 17.681], "r²SCAN bulk modulus, GPa": 193, "supercell": "192 sites, at least 12.27 Å from their images", "formation energy, eV per atom": {"r²SCAN": -0.97, "PBEsol": -0.93, "RPBE": -0.86, "optB86b-vdW": -0.93}, "r²SCAN mean Bader charges, e": {"Ti": 1.62, "Si": -1.04, "C": -1.92}}, "sites": {"on the Ti site": {"solution energy, eV": {"against pure Ti": {"r²SCAN": 2.74, "PBEsol": 2.94, "RPBE": 2.66, "optB86b-vdW": 2.74}}, "agreement": "r²SCAN, PBEsol, RPBE and optB86b-vdW put it from 2.66 to 2.94 eV, a spread of 10% of r²SCAN's value.", "in r²SCAN": {"guest's nearest atoms' distances, Å": {"C": [2.19, 2.19, 2.2], "Si": [2.75, 2.75, 2.76]}, "guest's Bader charge, e": 1.66, "guest's Bader volume, Å³": 4.9, "guest's moment, μB": 0.0, "relaxation volume, Å³": 4.1, "those distances in the perfect crystal, Å": {"C": [2.09, 2.09, 2.09], "Si": [2.7, 2.7, 2.7]}, "guest's distance from the site, Å": 0.09, "largest move of a host atom, Å": 0.15, "strain energy of the fixed cell, eV": 0.0, "atoms around the guest (x y z from it, Å)": "C 0.00 -1.83 1.21; C 1.58 0.92 1.21; C -1.59 0.92 1.21; Si 0.00 1.90 -1.98; Si -1.65 -0.95 -1.98; Si 1.66 -0.96 -1.98; Ti -1.53 -0.88 2.47; Ti 0.00 1.76 2.47; Ti 1.52 -0.88 2.47; Ti 1.52 -2.65 0.11; Ti 3.06 0.01 0.11; Ti -1.52 -2.65 0.11; Ti 1.54 2.65 0.11; Ti -3.06 0.01 0.11; Ti -1.54 2.65 0.11", "each Wyckoff site's energy over the lowest, with the quicker settings, eV": [["2a", 0.91], ["4f", 0.0]]}}, "on the Si site": {"solution energy, eV": {"against pure Si": {"r²SCAN": 1.37, "PBEsol": 1.69, "RPBE": 1.37, "optB86b-vdW": 1.51}}, "agreement": "r²SCAN, PBEsol, RPBE and optB86b-vdW put it from 1.37 to 1.69 eV, a spread of 23% of r²SCAN's value.", "in r²SCAN": {"guest's nearest atoms' distances, Å": {"Ti": [2.78, 2.78, 2.78, 2.78, 2.78, 2.78], "Si": [2.96, 2.96, 2.96, 2.96, 2.96, 2.96]}, "guest's moment, μB": 0.0, "relaxation volume, Å³": 7.1, "those distances in the perfect crystal, Å": {"Ti": [2.7, 2.7, 2.7, 2.7, 2.7, 2.7], "Si": [3.07, 3.07, 3.07, 3.07, 3.07, 3.07]}, "guest's distance from the site, Å": 0.0, "largest move of a host atom, Å": 0.12, "strain energy of the fixed cell, eV": 0.01, "atoms around the guest (x y z from it, Å)": "Ti 1.55 0.89 -2.12; Ti 0.00 -1.79 2.12; Ti 0.00 -1.79 -2.12; Ti -1.55 0.90 2.12; Ti -1.55 0.90 -2.12; Ti 1.55 0.90 2.12; Si 1.52 2.53 0.00; Si -1.43 -2.59 0.00; Si 1.44 -2.59 0.00; Si 2.96 0.05 0.00; Si -2.96 0.06 0.00; Si -1.54 2.53 0.00"}}, "added, as an interstitial": {"solution energy, eV": {"r²SCAN": 2.44, "PBEsol": 2.59, "RPBE": 2.45, "optB86b-vdW": 2.67}, "agreement": "r²SCAN, PBEsol, RPBE and optB86b-vdW put it from 2.44 to 2.67 eV, a spread of 9% of r²SCAN's value.", "in r²SCAN": {"form": "The guest is on a site of Si, 0.07 Å from its centre. Empty or shared site: Si (5.4 Å from the guest). An atom of Si (4.0 Å from the guest) lies off the sites, 2.36 Å from an atom of Si. An atom of Si (6.2 Å from the guest) lies off the sites, 2.36 Å from an atom of Si.", "guest's nearest atoms' distances, Å": {"Ti": [2.76, 2.76, 2.76, 2.76, 2.8, 2.8], "Si": [2.89, 2.89, 2.93, 2.94, 2.99, 3.03]}, "guest's moment, μB": 0.0, "relaxation volume, Å³": 16.3, "atoms around the guest (x y z from it, Å)": "Ti -0.06 1.76 -2.12; Ti -0.06 1.76 2.12; Ti 1.50 -0.94 -2.12; Ti 1.50 -0.94 2.13; Ti -1.63 -0.94 -2.07; Ti -1.63 -0.94 2.07; Si -1.19 -2.63 0.00; Si 1.39 2.54 0.00; Si 2.93 -0.10 0.00; Si -2.92 0.33 0.00; Si -1.50 2.59 0.00; Si 1.58 -2.58 0.00", "strain energy of the fixed cell, eV": 0.07}}}, "notes_on_the_results": {"doubts": ["With the quicker settings r²SCAN also found a structure 0.21 eV under the lowest interstitial, in which the defect has come apart or disordered the host. It isn't counted."]}, "run_times": ["r²SCAN relaxation of the perfect supercell, in our DFT code (192 atoms): 189 s on 16 vCPUs (AMD EPYC).", "r²SCAN single points at the full cutoff, on the fine mesh with a search for lower electronic states, and on the coarse mesh, in our DFT code (192 atoms): 1,131 s on 32 vCPUs (AMD EPYC).", "single points in PBEsol, RPBE, optB86b-vdW, in our DFT code (192 atoms): 349 s on 8 vCPUs (AMD EPYC).", "relaxations of a reference crystal or molecule in each functional, in our DFT code, 10 runs (2 to 12 atoms): 4 to 38 s each on 8 vCPUs (AMD EPYC).", "a search for single sites' forms with the learned potential PET-OMat-S 1.0, which only proposes structures, 2 runs (192 atoms): 93 to 265 s each on 4 vCPUs (AMD EPYC).", "r²SCAN relaxations of one site, in our DFT code, 2 runs (192 atoms): 297 to 546 s each on 8 vCPUs (AMD EPYC 9755).", "r²SCAN single points at the full cutoff, on the fine mesh with a search for lower electronic states, and on the coarse mesh, in our DFT code, 8 runs (192 to 193 atoms): 50 to 68 s each on one H100.", "single points in PBEsol, RPBE, optB86b-vdW, in our DFT code, 3 runs (192 to 193 atoms): 14 to 50 s each on one H100.", "a search for forms and paths with the learned potential PET-OMat-S 1.0, which only proposes structures, 2 runs (193 atoms): 2,003 to 2,199 s each on 8 vCPUs (AMD EPYC, Intel Xeon).", "a stretch of the search for the lowest path, which is many r²SCAN relaxations and elastic bands, in our DFT code (193 atoms): 1,186 s on one H100."]}